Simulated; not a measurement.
{"formula": "Rb2Hg2TeO6", "space_group": "C2/m", "property": "band gap", "method": {"name": "HSE06, without phonons or spin–orbit coupling, but for the values that name the coupling", "program": "dft", "known_error": "In our tests on 150 semiconductors to which it gave 1 to 4 eV, HSE06 missed the measured gap by 0.3 eV on average, and was up to about 1 eV too narrow in ionic ones."}, "notes": ["The change that spin–orbit coupling makes to the gap is from HSE06 made self-consistent with it."], "values": {"band_gap_eV": 1.94, "gap_type": "direct", "valence_top_at": "Γ", "conduction_bottom_at": "Γ", "least_direct_gap_eV": 1.94, "band_gap_with_spin_orbit_eV": 1.92, "least_direct_gap_with_spin_orbit_eV": 1.92}, "structure": {"cell": {"a": 6.096, "b": 9.862, "c": 6.935, "beta": 112.34}, "sites": [["Rb", "4g", 0, 0.1803, 0], ["Hg", "4h", 0, 0.3322, 0.5], ["Te", "2c", 0, 0, 0.5], ["O", "4i", 0.2191, 0, 0.3492], ["O", "8j", 0.1906, 0.1406, 0.685]], "relaxed_in": "r²SCAN", "starting_structure": "a guess, made by putting other elements into a known structure and scaling its cell"}, "ground_state": {"method": "r²SCAN", "program": "dft", "energy_above_hull_meV_per_atom": 34, "band_gap_eV": 1.0, "band_gap_with_spin_orbit_eV": 0.98, "magnetic_order": "none"}, "run_times": {"this_property": ["HSE06 single point with band energies (11 atoms, 100 k-points, bands at 5 k-points): 29 s on 16 vCPUs (Intel Xeon).", "HSE06 single point (11 atoms, 3×3×3 k-mesh): 5 s on 16 vCPUs (AMD EPYC).", "HSE06+SOC single point (11 atoms, 3×3×3 k-mesh): 65 s on 16 vCPUs (Intel Xeon).", "Together these used 26 vCPU-minutes."]}}